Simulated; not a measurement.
{"formula": "La3Tl2Sn5", "space_group": "Cmmm", "property": "Bader charges", "method": {"name": "r²SCAN, with Bader's analysis of the density", "program": "our DFT code", "known_error": "In our tests on over 100 crystals, our DFT code's and VASP's mean charges of an element differed by 0.01 e in the median, and by about 0.3 e at most, in perchlorates, where our DFT code's match a calculation with all the electrons."}, "notes": ["Sites are numbered by element in the order of the structure's list, and are given only where an element's atoms differ by 0.05 e or more.", "A Bader charge is not an oxidation state: in a salt it's usually smaller, and in an alloy it also counts how the atoms share the space.", "Our own script averages the atoms' charges, and gives any maximum of the density on a bond between two like atoms of a non-metal or metalloid to those atoms.", "Electrons between the atoms, as in an electride, count as an atom's unless the density has a maximum there.", "The values leave out spin–orbit coupling."], "values": {"mean_charges_e": {"La": 1.35, "Tl": -0.34, "Sn": -0.68}, "charges_of_unlike_sites_e": {"La1": 1.32, "La2": 1.37, "Sn1": -0.53, "Sn2": -0.56, "Sn3": -0.87}, "mean_basin_volumes_Å3": {"La": 24.1, "Tl": 29.3, "Sn": 32.2}}, "structure": {"cell": {"a": 4.576, "b": 26.421, "c": 4.825}, "sites": [["La", "2a", 0, 0, 0], ["La", "4i", 0, 0.1848, 0], ["Tl", "4j", 0, 0.0966, 0.5], ["Sn", "2c", 0.5, 0, 0.5], ["Sn", "4i", 0, 0.4079, 0], ["Sn", "4j", 0, 0.2873, 0.5]], "relaxed_in": "r²SCAN", "starting_structure": "a guess, made by putting other elements into another crystal's structure, and relaxing or resizing it with learned potentials"}, "ground_state": {"method": "r²SCAN", "program": "our DFT code", "energy_above_hull_meV_per_atom": 14, "magnetic_order": "none"}, "run_times": {"this_property": ["Our DFT code, r²SCAN single point with Bader charges (10 atoms, 432 k-points): 20 s on 16 vCPUs (Intel Xeon)."]}}